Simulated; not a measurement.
{"formula": "FeNi2Pt6", "space_group": "Fmmm", "property": "Bader charges", "method": {"name": "r²SCAN, with Bader's analysis of the density", "program": "our DFT code", "known_error": "In our tests on over 100 crystals, our DFT code's and VASP's mean charges of an element differed by 0.01 e in the median, and by about 0.3 e at most, in perchlorates, where our DFT code's match a calculation with all the electrons."}, "notes": ["A Bader charge is not an oxidation state: in a salt it's usually smaller, and in an alloy it also counts how the atoms share the space.", "Our own script averages the atoms' charges, and gives any maximum of the density on a bond between two like atoms of a non-metal or metalloid to those atoms.", "Electrons between the atoms, as in an electride, count as an atom's unless the density has a maximum there.", "The values leave out spin–orbit coupling.", "The remaining notes are on the crystal's structure and ground state.", "r²SCAN can give a metal moments that are too large, or that the real one lacks, and can choose the wrong order."], "caution": "The crystal's structure or ground state is in some doubt; see the notes after the results.", "structure": {"cell": {"a": 3.877, "b": 11.203, "c": 11.614}, "sites": [["Fe", "4a", 0, 0, 0], ["Ni", "8i", 0, 0, 0.3339], ["Pt", "8h", 0, 0.3435, 0], ["Pt", "16m", 0, 0.1567, 0.1668]], "relaxed_in": "r²SCAN", "starting_structure": "a guess, made by putting other elements into another crystal's structure, and relaxing or resizing it with learned potentials"}, "values": {"mean_charges_e": {"Fe": 0.98, "Ni": 0.43, "Pt": -0.31}, "mean_basin_volumes_Å3": {"Fe": 9.2, "Ni": 9.8, "Pt": 16.2}}, "ground_state": {"method": "r²SCAN", "program": "our DFT code", "energy_above_hull_meV_per_atom": 0, "magnetic_order": "ferromagnetic"}, "notes_on_the_results": {"notes": ["The remaining notes are on the crystal's structure and ground state.", "Learned potentials relaxed some other structures of this formula and put them higher, and DFT didn't calculate them, so one may still be lower."]}, "run_times": {"this_property": ["Our DFT code, r²SCAN single point with Bader charges (9 atoms, 648 k-points, spin-polarised): 47 s on 16 vCPUs (AMD EPYC)."]}}